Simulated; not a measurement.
{"series": "Substitutional Ti at the 1/2⟨110⟩ 60° dislocation in fcc elements", "what_changes": "the host", "about": "These values are gathered from the members' own records, and the series may have further members that aren't given here. A pair of members is compared in the methods that have both. The methods disagree on it if two put it in opposite orders, each by more than any stated margin, and it's otherwise too close to tell if one is within that margin. Signs are counted likewise. A percentage is null where the mean size is within the margin. Agreement between methods doesn't show that they're right.", "quantities": [{"quantity": "the binding energy at the best place found, in eV (positive for attraction)", "methods_and_checks": ["Plane-wave PAW DFT, on periodic arrays of dislocations 1 to 4 nm apart. PBEsol relaxed the structures, or RPBE those of Fe, Co and Ni, and the other methods are single points. This kind of calculation narrowly missed its check against measurements. r²SCAN gave 9 of 13 bindings within a factor of 1.5 (median error 18%), while H in Al, N in Fe, O in Ta and Ag in Al were 36 to 70% too weak. Differences between like cases had 13 of 16 signs right, but a median error of 53%, where 50% was allowed. That covers only the hosts Al, Fe, Ni, Cu, Ag, Ta and W."], "members": [{"member": "Al", "note": "Its record lists doubts.", "PBEsol": 0.0, "r²SCAN": 0.01, "RPBE": -0.01}, {"member": "Cu"}, {"member": "Rh", "PBEsol": 0.3}, {"member": "Ir"}, {"member": "Pt", "note": "Its record lists doubts.", "PBEsol": -0.01, "r²SCAN": -0.03, "RPBE": -0.02}, {"member": "Au", "note": "Its record lists doubts.", "PBEsol": -0.05, "r²SCAN": -0.06, "RPBE": -0.06}]}]}